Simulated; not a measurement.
{"formula": "Hf8Pd3In", "space_group": "P4/mmm", "property": "Bader charges", "method": {"name": "r²SCAN, with Bader's analysis of the density", "program": "our DFT code", "known_error": "In our tests on over 100 crystals, our DFT code's and VASP's mean charges of an element differed by 0.01 e in the median, and by about 0.3 e at most, in perchlorates, where our DFT code's match a calculation with all the electrons."}, "notes": ["Sites are numbered by element in the order of the structure's list, and are given only where an element's atoms differ by 0.05 e or more.", "A Bader charge is not an oxidation state: in a salt it's usually smaller, and in an alloy it also counts how the atoms share the space.", "Our own script averages the atoms' charges, and gives any maximum of the density on a bond between two like atoms of a non-metal or metalloid to those atoms.", "Electrons between the atoms, as in an electride, count as an atom's unless the density has a maximum there.", "The values leave out spin–orbit coupling."], "structure": {"cell": {"a": 3.266, "c": 22.487}, "sites": [["Hf", "2g", 0, 0, 0.165], ["Hf", "2g", 0, 0, 0.3181], ["Hf", "2h", 0.5, 0.5, 0.0763], ["Hf", "2h", 0.5, 0.5, 0.4079], ["Pd", "1a", 0, 0, 0], ["Pd", "2h", 0.5, 0.5, 0.2425], ["In", "1b", 0, 0, 0.5]], "relaxed_in": "r²SCAN", "starting_structure": "a guess, made by putting other elements into another crystal's structure, and relaxing or resizing it with learned potentials"}, "values": {"mean_charges_e": {"Hf": 0.76, "Pd": -1.52, "In": -0.97}, "charges_of_unlike_sites_e": {"Hf1": 0.87, "Hf2": 1.02, "Hf3": 0.89, "Hf4": 0.26}, "mean_basin_volumes_Å3": {"Hf": 18.0, "Pd": 22.4, "In": 25.8}, "electrons_outside_the_atoms_per_formula_unit": 0.53}, "ground_state": {"method": "r²SCAN", "program": "our DFT code", "energy_above_hull_meV_per_atom": 0, "magnetic_order": "none"}, "notes_on_the_results": {"notes": ["The density has maxima away from the nuclei, whose 0.53 electrons per formula unit belong to no atom."]}, "run_times": {"this_property": ["Our DFT code, r²SCAN single point with Bader charges (12 atoms, 484 k-points): 90 s on 4 vCPUs (AMD EPYC)."]}}